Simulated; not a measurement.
{"material": "P6/mmm AlB₂(0001) on Fm-3m Li₂Te(111)", "family": "metals on semiconductors and insulators", "design": {"substrate": "Li2Te", "film": "AlB2", "fit": 1}, "method": "One abrupt interface between two stoichiometric slabs in vacuum, at 0 K, with the film strained to the substrate. Indices are on the axes of each space group's standard setting. Each crystal was relaxed beforehand in r²SCAN+rVV10 in VASP. The learned potential PET-MAD ranked its faces and endings, and with D3 chose the arrangement, and but for magnetic metals and some other magnets set the film's thinning and inner displacements and each slab's far face, which DFT holds as they are. r²SCAN+rVV10 in our DFT code (PAW, 480 eV, dipole correction) relaxed up to 6 Å on each side of the interface, and the same atoms of each slab alone, for up to three pairs of endings. The values are those of the pair with the highest work of separation less the cost of its two cuts, which is the potential's less what the bare slabs gain in DFT. Band edges are those of the unstrained bulk crystals in HSE06, plus any spin–orbit shift from r²SCAN in VASP, lined up by the atoms' potentials in each slab's middle, and followed to the interface along any field there.", "check_against_measurements": {"summary": "The barriers were compared with published measurements on 249 pairs, whatever face was measured and with a pair's two barriers related by its measured gap, and were 0.45 eV off for electrons and 0.53 for holes (root mean square), with the largest misses on wide gaps. Their differences between two substrates under one metal beat predicting none, though for electrons only narrowly without the gaps of over 5 eV, but those between two metals on one substrate didn't: they were 0.44 eV off against 0.38, though 70% of those measured at 0.2 eV or more had the right sign. The works were compared with those of 62 pairs, mostly from liquid drops on ceramics or glass and then raised by 28% (the median by which the solid metals' calculated surface energies exceed their liquids' measured surface tensions), and were 0.76 J/m² too high on average, most of all on nitrides, SiC and diamond, and their differences were worse than predicting none (1.04 against 0.54 J/m²). The dipole is unchecked. Where two metals' barriers were calculated to differ by 0.65 eV or more, the measured difference was typically a third of that, so a ranking of metals is the calculation's, and may not hold in real contacts. The 25 electron barriers that were calculated at 0.6 eV or less, with 1.5 eV or more for holes, were 0.5 eV too low on average. About a fifth of the library was added after this comparison: most of its magnets, ordered alloys and semimetals, every crystal of over 24 atoms, and those with Pr, Nd or a noble gas. Eleven electron barriers with those metals, seven of them Cr's, were then 0.77 eV off, or 0.43 without Cr on BN, which was 2.2 eV too low. Three more were stopped unfinished.", "properties": {"electron barrier": {"bar": "missed, with an error in a change of substrate of 0.63 eV, against a bar of 0.40 and 1.31 for predicting no change", "least_change_taken_as_resolved": "0.65 eV"}, "hole barrier": {"bar": "missed, with an error in a change of substrate of 0.80 eV, against a bar of 0.40 and 1.71 for predicting no change", "least_change_taken_as_resolved": "0.8 eV"}}, "failed": {"a barrier's change between two metals on one substrate": "an error of 0.44 eV, against a bar of 0.40 and 0.38 for predicting no change", "work of separation": "an error in a change of 1.04 J/m², against a bar of 0.45 and 0.54 for predicting no change"}}, "known_limit": "Against measurements of liquid metals on crystals with a gap, this method's works of separation did worse than predicting no change. They are those of ideal, clean faces, and can be many times the measured ones, above all on diamond, SiC and nitrides. Our DFT code often warns that a k-mesh, which is shifted off Γ, lacks the crystal's symmetry. For 107 bulk crystals with that warning, the HSE06 gaps were within 0.1 eV of VASP's. Its effect on the slabs is untested.", "warnings": ["Nothing tests how far the two crystals would react in time, or whether this interface could be grown. Other faces, endings or oxygen contents can give very different values."], "substrate": {"formula": "Li2Te", "space_group": "Fm-3m", "lattice_lengths_A": [6.484, 6.484, 6.484], "face": "(111)", "cells_in_the_ending": 1, "outer_planes_before_relaxing": "Li, Te at 0.9 Å, Li at 1.9 Å", "on_the_relaxed_bare_face": "each element's outermost atom lies at a depth of 0.0 Å for Li and 0.7 Å for Te", "hse06_gap_eV": 2.92, "r2scan_rvv10_gap_without_spin_orbit_coupling_eV": 2.86, "spin_orbit_coupling_included": true, "bare_ionisation_energy_eV": 4.6, "bare_electron_affinity_eV": 1.68}, "film": {"formula": "AlB2", "space_group": "P6/mmm", "lattice_lengths_A": [2.988, 2.988, 3.265], "face": "(0001)", "cells_in_the_ending": 1, "outer_planes_before_relaxing": "B₂, Al at 1.6 Å", "on_the_relaxed_bare_face": "each element's outermost atom lies at a depth of 0.0 Å for B and 1.5 Å for Al", "note": "The lattice lengths are the unstrained crystal's, and the bare levels the strained film's.", "bare_work_function_eV": 6.06}, "fit": "7 cells of AlB₂(0001) on 3 of Li₂Te(111), with [1-540] along [1-21], in 54.6 Å² and 129 atoms; the film is strained by +0.4% and +0.4% in the plane and +0.2% along its normal", "values": {"electron_barrier_eV": 2.8, "hole_barrier_eV": 0.12, "work_of_separation_J_per_m2": 0.54, "shortest_distance_across_A": 2.42, "interface_dipole_eV": 1.59}, "standard_errors": {}, "definitions": {"electron_barrier_eV": "The substrate's conduction edge less the Fermi level.", "hole_barrier_eV": "The Fermi level less the substrate's valence edge.", "work_of_separation_J_per_m2": "The energy to part the interface into two relaxed slabs, with the film still strained.", "shortest_distance_across_A": "The shortest distance between an atom of the substrate and one of the film.", "interface_dipole_eV": "How far joining raises the film's levels against the substrate's, from where a common vacuum level puts them."}, "search": ["the learned potential PET-MAD, with D3's dispersion, relaxed 32 placings of 2 pairs of endings, and has a work of separation of 0.78 J/m² for this one", "Li₂Te ends, before relaxing and in one cell of its face, in Li, Te at 0.9 Å, Li at 1.9 Å", "AlB₂ ends, before relaxing and in one cell of its face, in B₂, Al at 1.6 Å"], "other_endings": ["in the same DFT with AlB₂ ending in Al, B₂ at 1.6 Å, which ranks 0.19 J/m² behind: electron barrier 1.74 eV, hole barrier 1.18 eV, dipole +1.12 eV and work of separation 0.42 J/m², with a bare work function of 4.53 eV for AlB₂ and Al–Te nearest across (its joined cell's furthest atom, of Al, moved 1.64 Å; less sure, for a rearranged joined cell and the start of a reaction or of mixing)"], "bonding": "shortest distance across 2.42 Å (B–Li, the film's atom first); contacts within 1.17 times their covalent radii and 0.7 Å of both atoms' shortest: B–Li 3.7 per nm² at 2.42–2.43 Å", "structure": {"cell_A": [[0.0, 7.941, 0.0], [-6.877, -3.971, 0.0], [0.0, 0.0, 44.8]], "symbols": "Li Te Li Li Te Li Li Te Li Li Te Li Li Te Li Li Te Li Li Te Li Li Te Li Li Te Li Li Te Li Li Te Li Li Te Li Li Te Li Li Te Li Li Te Li Al B B Al B B Al B B Al B B Al B B Al B B Al B B Al B B Al B B Al B B Al B B Al B B Al B B Al B B Al B B Al B B Al B B Al B B Al B B Al B B Al B B Al B B Al B B Al B B Al B B Al B B Al B B Al B B", "substrate_atoms": 45, "positions_from_the_learned_potential_A": [[-2.29, 1.33, 7.19], [-4.58, 2.65, 7.85], [-6.87, -3.97, 8.82], [-4.59, 2.65, 10.66], [0.0, 7.94, 11.6], [-2.29, 1.32, 12.54], [0.0, 7.94, 14.41], [-2.29, 1.32, 15.35], [-4.58, 2.65, 16.28], [-2.29, 1.32, 18.15], [-4.58, 2.65, 19.02], [-6.87, 3.97, 20.03], [-4.59, 2.65, 21.91], [-4.6, -0.01, 22.69], [-2.55, 1.38, 24.22], [-4.58, 5.3, 7.19], [-6.87, -1.32, 7.85], [-2.29, 3.98, 8.82], [-0.0, 2.65, 10.66], [-2.29, 3.97, 11.6], [-4.58, -2.65, 12.54], [-2.29, 3.97, 14.41], [-4.58, 5.29, 15.35], [0.0, 2.65, 16.28], [-4.58, 5.29, 18.15], [-0.01, 2.64, 19.02], [-2.29, 3.98, 20.02], [-0.02, 2.62, 21.97], [-6.87, 3.96, 22.73], [-4.54, 5.26, 23.91], [-6.87, 1.33, 7.19], [-2.29, 6.62, 7.85], [-4.58, 0.0, 8.82], [-2.29, 6.62, 10.66], [-4.58, -0.0, 11.6], [-0.0, 5.29, 12.54], [-4.58, -0.0, 14.41], [0.0, 5.29, 15.35], [-2.29, 6.62, 16.28], [0.0, 5.29, 18.15], [-2.29, 6.62, 19.02], [-4.6, -0.01, 20.0], [-2.29, -1.31, 21.95], [-2.29, 3.97, 22.72], [-6.82, 1.34, 23.91], [-2.81, 1.41, 37.61], [-1.5, 0.27, 35.84], [-3.13, -0.3, 35.84], [-2.81, 1.4, 34.25], [-1.5, 0.27, 32.62], [-3.14, -0.3, 32.62], [-2.81, 1.4, 30.98], [-1.49, 0.27, 29.39], [-3.13, -0.3, 29.38], [-2.81, 1.41, 27.68], [-1.5, 0.28, 26.16], [-3.13, -0.29, 26.15], [-4.77, -0.86, 37.61], [-3.46, 5.94, 35.84], [-5.1, -2.57, 35.84], [-4.78, -0.86, 34.25], [-3.46, 5.94, 32.62], [-5.1, -2.57, 32.62], [-4.77, -0.87, 30.98], [-3.46, 5.94, 29.38], [-5.09, -2.57, 29.39], [-4.77, -0.86, 27.65], [-3.47, -1.99, 26.16], [-5.1, -2.56, 26.18], [-1.82, 6.52, 37.61], [-0.51, 5.37, 35.84], [-2.15, 4.81, 35.84], [-1.83, 6.51, 34.25], [-0.52, 5.37, 32.62], [-2.15, 4.81, 32.62], [-1.83, 6.51, 30.98], [-0.51, 5.37, 29.4], [-2.15, 4.8, 29.38], [-1.83, 6.52, 27.66], [-0.52, 5.38, 26.19], [-2.16, 4.82, 26.14], [-6.74, -3.13, 37.61], [-5.43, 3.67, 35.84], [-0.19, 7.08, 35.84], [-6.74, -3.13, 34.25], [-5.43, 3.67, 32.62], [-0.19, 7.07, 32.62], [-6.74, -3.14, 30.98], [-5.42, 3.67, 29.38], [-0.18, 7.07, 29.37], [-6.74, -3.13, 27.66], [-5.43, 3.68, 26.14], [-0.19, 7.08, 26.14], [-3.79, 4.25, 37.61], [-2.48, 3.11, 35.84], [-4.12, 2.54, 35.84], [-3.79, 4.24, 34.25], [-2.48, 3.1, 32.62], [-4.12, 2.54, 32.62], [-3.79, 4.24, 30.98], [-2.47, 3.1, 29.38], [-4.11, 2.54, 29.38], [-3.8, 4.25, 27.66], [-2.48, 3.11, 26.14], [-4.12, 2.55, 26.15], [-0.84, 3.68, 37.61], [-6.41, -1.43, 35.84], [-1.17, 1.97, 35.84], [-0.85, 3.67, 34.25], [-6.41, -1.43, 32.62], [-1.17, 1.97, 32.62], [-0.84, 3.67, 30.98], [-6.4, -1.44, 29.38], [-1.16, 1.97, 29.39], [-0.85, 3.68, 27.66], [-6.42, -1.42, 26.15], [-1.17, 1.98, 26.17], [-5.75, 1.98, 37.61], [-4.44, 0.84, 35.84], [-6.08, 0.27, 35.84], [-5.76, 1.97, 34.25], [-4.45, 0.83, 32.62], [-6.08, 0.27, 32.62], [-5.76, 1.97, 30.98], [-4.44, 0.83, 29.38], [-6.08, 0.27, 29.38], [-5.76, 1.97, 27.66], [-4.45, 0.85, 26.13], [-6.09, 0.27, 26.16]], "relaxed_positions_A": [[-2.29, 1.33, 7.19], [-4.58, 2.65, 7.85], [-6.87, -3.97, 8.82], [-4.59, 2.65, 10.66], [0.0, 7.94, 11.6], [-2.29, 1.32, 12.54], [0.0, 7.94, 14.41], [-2.29, 1.32, 15.35], [-4.58, 2.65, 16.28], [-2.29, 1.32, 18.15], [-4.59, 2.65, 19.07], [-6.89, 3.96, 20.01], [-4.6, 2.63, 21.89], [-4.6, -0.01, 22.77], [-2.45, 1.35, 24.08], [-4.58, 5.3, 7.19], [-6.87, -1.32, 7.85], [-2.29, 3.98, 8.82], [-0.0, 2.65, 10.66], [-2.29, 3.97, 11.6], [-4.58, -2.65, 12.54], [-2.29, 3.97, 14.41], [-4.58, 5.29, 15.35], [0.0, 2.65, 16.28], [-4.58, 5.29, 18.15], [-0.01, 2.64, 19.09], [-2.3, 3.97, 20.01], [-0.03, 2.63, 21.93], [-6.91, 3.97, 22.81], [-4.61, 5.31, 23.82], [-6.87, 1.33, 7.19], [-2.29, 6.62, 7.85], [-4.58, 0.0, 8.82], [-2.29, 6.62, 10.66], [-4.58, 0.0, 11.6], [0.0, 5.29, 12.54], [-4.58, 0.0, 14.41], [0.0, 5.29, 15.35], [-2.29, 6.62, 16.28], [0.0, 5.29, 18.15], [-2.3, 6.62, 19.07], [-4.59, 0.01, 20.0], [-2.29, -1.32, 21.9], [-2.32, 3.97, 22.81], [-6.89, 1.32, 23.84], [-2.8, 1.41, 37.63], [-1.49, 0.27, 35.86], [-3.13, -0.3, 35.86], [-2.81, 1.4, 34.26], [-1.49, 0.27, 32.64], [-3.13, -0.3, 32.64], [-2.8, 1.4, 31.0], [-1.49, 0.27, 29.4], [-3.13, -0.3, 29.4], [-2.79, 1.41, 27.66], [-1.5, 0.3, 26.18], [-3.09, -0.31, 26.17], [-4.77, -0.86, 37.63], [-3.46, 5.94, 35.86], [-5.09, -2.57, 35.86], [-4.77, -0.86, 34.26], [-3.46, 5.94, 32.64], [-5.1, -2.57, 32.64], [-4.77, -0.87, 31.0], [-3.46, 5.94, 29.4], [-5.09, -2.57, 29.41], [-4.75, -0.86, 27.64], [-3.47, -1.98, 26.17], [-5.06, -2.58, 26.2], [-1.82, 6.51, 37.63], [-0.51, 5.37, 35.86], [-2.14, 4.81, 35.86], [-1.82, 6.51, 34.26], [-0.51, 5.37, 32.64], [-2.15, 4.8, 32.64], [-1.82, 6.51, 31.0], [-0.51, 5.37, 29.41], [-2.15, 4.81, 29.39], [-1.81, 6.52, 27.64], [-0.51, 5.4, 26.21], [-2.11, 4.8, 26.15], [-6.73, -3.13, 37.63], [-5.42, 3.67, 35.86], [-0.18, 7.07, 35.86], [-6.74, -3.13, 34.26], [-5.42, 3.67, 32.64], [-0.18, 7.07, 32.64], [-6.73, -3.14, 31.0], [-5.42, 3.67, 29.4], [-0.18, 7.07, 29.39], [-6.72, -3.13, 27.64], [-5.43, 3.7, 26.17], [-0.14, 7.05, 26.15], [-3.78, 4.25, 37.63], [-2.47, 3.1, 35.86], [-4.11, 2.54, 35.86], [-3.79, 4.24, 34.26], [-2.48, 3.1, 32.64], [-4.11, 2.54, 32.64], [-3.79, 4.24, 31.0], [-2.47, 3.1, 29.4], [-4.11, 2.54, 29.41], [-3.78, 4.24, 27.64], [-2.48, 3.13, 26.16], [-4.08, 2.52, 26.18], [-0.84, 3.68, 37.63], [-6.4, -1.43, 35.86], [-1.16, 1.97, 35.86], [-0.84, 3.67, 34.26], [-6.41, -1.43, 32.64], [-1.17, 1.97, 32.64], [-0.84, 3.67, 31.0], [-6.4, -1.44, 29.4], [-1.16, 1.97, 29.41], [-0.83, 3.68, 27.64], [-6.41, -1.4, 26.17], [-1.13, 1.96, 26.18], [-5.75, 1.98, 37.63], [-4.44, 0.84, 35.86], [-6.07, 0.27, 35.86], [-5.75, 1.97, 34.26], [-4.44, 0.83, 32.64], [-6.08, 0.27, 32.64], [-5.75, 1.97, 31.0], [-4.44, 0.84, 29.4], [-6.08, 0.27, 29.4], [-5.73, 1.98, 27.65], [-4.45, 0.86, 26.15], [-6.05, 0.25, 26.18]], "largest_force_eV_per_A": 0.061}, "run_times": ["structure search with the learned potential PET-MAD and D3 (129 atoms): 331 s on 16 vCPUs (AMD EPYC).", "r²SCAN+rVV10 potentials and edges of a bulk crystal in our DFT code (3 atoms): 5 s on 16 vCPUs (AMD EPYC).", "HSE06 band edges of a bulk crystal in our DFT code (3 atoms): 6 s on 16 vCPUs (Intel Xeon).", "r²SCAN+rVV10 relaxation of a slab in our DFT code, 5 runs (45 to 129 atoms): 27 to 153 s each on 16 vCPUs (AMD EPYC).", "r²SCAN+rVV10 single point of a slab in our DFT code, 5 runs (45 to 129 atoms): 47 to 240 s each on 16 vCPUs (AMD EPYC, Intel Xeon)."]}